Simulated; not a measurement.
{"formula": "Ba2Sn(OH)8", "space_group": "P2_1/c", "property": "band gap", "method": {"name": "HSE06, without phonons or spin–orbit coupling, but for the values that name the coupling", "program": "dft", "known_error": "In our tests on crystals other than halides to which it gave 4 to 6 eV, HSE06 missed 14 measured band gaps by 0.4 eV on average, nearly always too narrow, and 28 edges of absorption by as much, either way."}, "notes": ["The change that spin–orbit coupling makes to the gap is from HSE06 made self-consistent with it."], "structure": {"cell": {"a": 6.2, "b": 11.427, "c": 6.462, "beta": 113.88}, "sites": [["Ba", "4e", 0.2751, 0.131, 0.6078], ["Sn", "2a", 0, 0, 0], ["O", "4e", 0.0056, 0.1666, 0.8725], ["O", "4e", 0.1158, 0.5593, 0.2618], ["O", "4e", 0.3448, 0.0313, 0.2314], ["O", "4e", 0.4218, 0.7285, 0.4592], ["H", "4e", 0.1492, 0.6947, 0.7321], ["H", "4e", 0.2309, 0.6238, 0.3343], ["H", "4e", 0.3448, 0.7425, 0.0522], ["H", "4e", 0.4171, 0.0856, 0.1634]], "relaxed_in": "r²SCAN", "starting_structure": "a guess, made by putting other elements into another crystal's structure, and relaxing or resizing it with learned potentials"}, "values": {"band_gap_eV": 5.64, "gap_type": "direct", "valence_top_at": "Γ", "conduction_bottom_at": "Γ", "least_direct_gap_eV": 5.64, "band_gap_with_spin_orbit_eV": 5.64, "least_direct_gap_with_spin_orbit_eV": 5.64}, "ground_state": {"method": "r²SCAN", "program": "dft", "energy_above_hull_meV_per_atom": 0, "band_gap_eV": 4.51, "band_gap_with_spin_orbit_eV": 4.5, "magnetic_order": "none"}, "run_times": {"this_property": ["HSE06 single point with band energies, 2 runs (38 atoms): 14 s (12 k-points, bands at 1 k-point) and 44 s (18 k-points, bands at 6 k-points) on 16 vCPUs.", "HSE06+SOC single point with band energies (38 atoms, 12 k-points, bands at 1 k-point): 1.9 min on 32 vCPUs (Intel Xeon).", "Together these used 78 vCPU-minutes."]}}